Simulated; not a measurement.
{"material": "P4/mmm FeNi(101) on R-3m GeSb₂Te₄(0001)", "family": "metals on semiconductors and insulators", "design": {"substrate": "GeSb2Te4", "film": "FeNi", "fit": 1}, "method": "One abrupt interface between two stoichiometric slabs in vacuum, at 0 K, with the film strained to the substrate. Indices are on the axes of each space group's standard setting. Each crystal was relaxed beforehand in r²SCAN+rVV10 in VASP. The learned potential PET-MAD ranked its faces and endings, and with D3 chose the arrangement, and but for magnetic metals and some other magnets set the film's thinning and inner displacements and each slab's far face, which DFT holds as they are. r²SCAN+rVV10 in our DFT code (PAW, 480 eV, dipole correction) relaxed up to 6 Å on each side of the interface, and the same atoms of each slab alone, for up to three pairs of endings. The values are those of the pair with the highest work of separation less the cost of its two cuts, which is the potential's less what the bare slabs gain in DFT. Band edges are those of the unstrained bulk crystals in HSE06, plus any spin–orbit shift, lined up by the atoms' potentials in each slab's middle, and followed to the interface along any field there. The spin–orbit shifts of GeSb₂Te₄ are HSE06's own, on that build. They're how far the whole zone's edges move, against the mean potential, when the coupling is turned on.", "check_against_measurements": {"summary": "The barriers were compared with published measurements on 249 pairs, whatever face was measured and with a pair's two barriers related by its measured gap, and were 0.45 eV off for electrons and 0.53 for holes (root mean square), with the largest misses on wide gaps. Their differences between two substrates under one metal beat predicting none, though for electrons only narrowly without the gaps of over 5 eV, but those between two metals on one substrate didn't: they were 0.44 eV off against 0.38, though 70% of those measured at 0.2 eV or more had the right sign. The works were compared with those of 62 pairs, mostly from liquid drops on ceramics or glass and then raised by 28% (the median by which the solid metals' calculated surface energies exceed their liquids' measured surface tensions), and were 0.76 J/m² too high on average, most of all on nitrides, SiC and diamond, and their differences were worse than predicting none (1.04 against 0.54 J/m²). The dipole is unchecked. Where two metals' barriers were calculated to differ by 0.65 eV or more, the measured difference was typically a third of that, so a ranking of metals is the calculation's, and may not hold in real contacts. The 25 electron barriers that were calculated at 0.6 eV or less, with 1.5 eV or more for holes, were 0.5 eV too low on average. About a fifth of the library was added after this comparison: most of its magnets, ordered alloys and semimetals, every crystal of over 24 atoms, and those with Pr, Nd or a noble gas. Eleven electron barriers with those metals, seven of them Cr's, were then 0.77 eV off, or 0.43 without Cr on BN, which was 2.2 eV too low. Three more were stopped unfinished.", "properties": {"electron barrier": {"bar": "missed, with an error in a change of substrate of 0.63 eV, against a bar of 0.40 and 1.31 for predicting no change", "least_change_taken_as_resolved": "0.65 eV"}, "hole barrier": {"bar": "missed, with an error in a change of substrate of 0.80 eV, against a bar of 0.40 and 1.71 for predicting no change", "least_change_taken_as_resolved": "0.8 eV"}}, "failed": {"a barrier's change between two metals on one substrate": "an error of 0.44 eV, against a bar of 0.40 and 0.38 for predicting no change", "work of separation": "an error in a change of 1.04 J/m², against a bar of 0.45 and 0.54 for predicting no change"}}, "known_limit": "Against measurements of liquid metals on crystals with a gap, this method's works of separation did worse than predicting no change. They are those of ideal, clean faces, and can be many times the measured ones, above all on diamond, SiC and nitrides. Our DFT code often warns that a k-mesh, which is shifted off Γ, lacks the crystal's symmetry. For 107 bulk crystals with that warning, the HSE06 gaps were within 0.1 eV of VASP's. Its effect on the slabs is untested.", "warnings": ["r²SCAN often makes a magnetic metal's moments too large, as it may FeNi's.", "GeSb₂Te₄ is a small ordered cell, which stands for a crystal whose mixed atoms are usually disordered. Its gap and band edges may differ from a random one's by a few tenths of an eV.", "Nothing tests how far the two crystals would react in time, or whether this interface could be grown. Other faces, endings or oxygen contents can give very different values."], "caution": "Some of these results are doubtful; see the notes after them.", "substrate": {"formula": "GeSb2Te4", "space_group": "R-3m", "lattice_lengths_A": [4.26, 4.26, 41.25], "face": "(0001)", "cells_in_the_ending": 1, "outer_planes_before_relaxing": "Te, Sb at 1.7 Å", "on_the_relaxed_bare_face": "each element's outermost atom lies at a depth of 0.0 Å for Te, 1.7 Å for Sb and 5.4 Å for Ge", "hse06_gap_eV": 0.12, "r2scan_rvv10_gap_without_spin_orbit_coupling_eV": 0.31, "spin_orbit_coupling_included": true, "bare_ionisation_energy_eV": 4.61, "bare_electron_affinity_eV": 4.49}, "film": {"formula": "FeNi", "space_group": "P4/mmm", "lattice_lengths_A": [2.498, 2.498, 3.536], "face": "(101)", "cells_in_the_ending": 1, "outer_planes_before_relaxing": "FeNi, FeNi at 2.0 Å", "on_the_relaxed_bare_face": "each element's outermost atom lies at a depth of 0.0 Å for Fe and 0.1 Å for Ni", "note": "The lattice lengths are the unstrained crystal's, and the bare levels the strained film's.", "bare_work_function_eV": 5.05}, "fit": "3 cells of FeNi(101) on 2 of GeSb₂Te₄(0001), with [10-1] along [1-210], in 31.4 Å² and 64 atoms; the film is strained by −1.5% and −1.6% in the plane and +1.7% along its normal", "values": {"electron_barrier_eV": null, "hole_barrier_eV": null, "work_of_separation_J_per_m2": 1.42, "shortest_distance_across_A": 2.58, "interface_dipole_eV": null}, "standard_errors": {"electron_barrier_eV": null, "hole_barrier_eV": null, "interface_dipole_eV": null}, "definitions": {"electron_barrier_eV": "The substrate's conduction edge less the Fermi level.", "hole_barrier_eV": "The Fermi level less the substrate's valence edge.", "work_of_separation_J_per_m2": "The energy to part the interface into two relaxed slabs, with the film still strained.", "shortest_distance_across_A": "The shortest distance between an atom of the substrate and one of the film.", "interface_dipole_eV": "How far joining raises the film's levels against the substrate's, from where a common vacuum level puts them.", "standard_errors": "Rough allowances for tied endings, a field in a slab, charge in r²SCAN's bands or a semimetal's gap on the k-mesh. They aren't statistical, and leave out the method's own error."}, "search": ["the learned potential PET-MAD, with D3's dispersion, relaxed 32 placings, and has a work of separation of 1.78 J/m² for this one", "GeSb₂Te₄ ends, before relaxing and in one cell of its face, in Te, Sb at 1.7 Å", "FeNi ends, before relaxing and in one cell of its face, in FeNi, FeNi at 2.0 Å", "FeNi's (101) is (111) on the fcc-like axes that are often used for it", "the potential has no spin, and was given Cr in place of Fe", "in the search, magnetic FeNi kept its bulk's structure throughout"], "other_endings": [], "bonding": "shortest distance across 2.58 Å (Ni–Te, the film's atom first); contacts within 1.17 times their covalent radii and 0.7 Å of both atoms' shortest: Ni–Te 9.5 per nm² at 2.58–2.61 Å, Fe–Te 9.5 per nm² at 2.70–2.73 Å", "magnetism": ["bulk FeNi is ferromagnetic, with 2.9 µB on Fe and 0.7 µB on Ni and 3.5 µB for each formula unit, which came lowest from 10 collinear starts in VASP's r²SCAN before it was relaxed, by 135 meV for each magnetic atom; longer and non-collinear orders weren't tried, and the real crystal's may differ", "in our DFT code's spheres, which differ from VASP's, its magnetic atoms nearest the interface have 2.9 µB on Fe and 0.7 µB on Ni, against 3.1 µB on Fe and 0.8 µB on Ni at the bare face; inside the slab they have 2.9 µB on Fe and 0.7 to 0.8 µB on Ni", "with spins started as in the bulk, the joined cell has 62.9 µB, and its parts 63.9"], "moments_of_the_structures_atoms_bohr_magnetons": [-0.0, -0.0, 0.0, -0.0, 0.0, -0.0, 0.0, 0.0, -0.01, 0.01, -0.0, 0.02, -0.05, 0.0, -0.0, -0.0, -0.0, -0.0, 0.0, -0.0, 0.0, 0.0, -0.0, 0.01, -0.02, 0.02, 0.01, 0.01, 3.07, 0.78, 2.91, 0.78, 2.89, 0.74, 2.87, 0.75, 2.91, 0.76, 2.94, 0.69, 3.07, 0.78, 2.9, 0.78, 2.89, 0.74, 2.88, 0.75, 2.87, 0.75, 2.94, 0.68, 3.07, 0.78, 2.91, 0.78, 2.88, 0.75, 2.88, 0.74, 2.86, 0.8, 2.94, 0.66], "structure": {"cell_A": [[4.26, 0.0, 0.0], [0.0, 7.378, 0.0], [0.0, 0.0, 50.4]], "symbols": "Te Sb Te Ge Te Sb Te Te Sb Te Ge Te Sb Te Te Sb Te Ge Te Sb Te Te Sb Te Ge Te Sb Te Fe Ni Fe Ni Fe Ni Fe Ni Fe Ni Fe Ni Fe Ni Fe Ni Fe Ni Fe Ni Fe Ni Fe Ni Fe Ni Fe Ni Fe Ni Fe Ni Fe Ni Fe Ni", "substrate_atoms": 28, "positions_from_the_learned_potential_A": [[0.0, 2.46, 6.58], [2.14, 1.23, 8.28], [0.0, 0.0, 10.29], [-0.0, 2.46, 11.95], [2.13, 1.23, 13.64], [2.13, 3.69, 15.65], [-0.0, 2.46, 17.35], [2.13, 1.23, 20.3], [0.0, 0.0, 22.0], [0.0, 2.46, 24.01], [2.13, 1.23, 25.7], [2.11, 3.7, 27.42], [0.03, 2.47, 29.36], [2.12, 1.24, 31.19], [2.13, 6.15, 6.58], [0.01, 4.92, 8.28], [2.13, 3.69, 10.29], [2.13, 6.15, 11.95], [4.26, 4.92, 13.64], [4.26, 7.38, 15.65], [2.13, 6.15, 17.35], [4.26, 4.92, 20.3], [2.13, 3.69, 22.0], [2.13, 6.15, 24.01], [4.26, 4.92, 25.7], [0.03, 7.37, 27.4], [2.05, 6.14, 29.27], [4.26, 4.91, 31.22], [2.85, 4.92, 43.82], [0.72, 3.69, 43.82], [0.01, 4.92, 41.74], [2.14, 3.69, 41.74], [1.42, 4.92, 39.67], [3.55, 3.69, 39.67], [2.84, 4.92, 37.59], [0.71, 3.69, 37.59], [0.0, 4.92, 35.52], [2.13, 3.69, 35.52], [1.42, 4.92, 33.44], [3.55, 3.69, 33.44], [2.85, 0.0, 43.82], [0.72, 6.15, 43.82], [0.01, 0.0, 41.74], [2.14, 6.15, 41.74], [1.42, 0.0, 39.67], [3.55, 6.15, 39.67], [2.84, 0.0, 37.59], [0.71, 6.15, 37.59], [0.0, 0.0, 35.52], [2.13, 6.15, 35.52], [1.42, 0.0, 33.44], [3.55, 6.15, 33.44], [2.85, 2.46, 43.82], [0.72, 1.23, 43.82], [0.01, 2.46, 41.74], [2.14, 1.23, 41.74], [1.42, 2.46, 39.67], [3.55, 1.23, 39.67], [2.84, 2.46, 37.59], [0.71, 1.23, 37.59], [0.0, 2.46, 35.52], [2.13, 1.23, 35.52], [1.42, 2.46, 33.44], [3.55, 1.23, 33.44]], "relaxed_positions_A": [[0.0, 2.46, 6.58], [2.14, 1.23, 8.28], [0.0, 0.0, 10.29], [0.0, 2.46, 11.95], [2.13, 1.23, 13.64], [2.13, 3.69, 15.65], [0.0, 2.46, 17.35], [2.13, 1.23, 20.3], [0.0, 0.0, 22.0], [0.0, 2.46, 24.01], [2.13, 1.23, 25.7], [2.17, 3.7, 27.39], [0.08, 2.51, 29.35], [2.27, 1.26, 31.18], [2.13, 6.15, 6.58], [0.01, 4.92, 8.28], [2.13, 3.69, 10.29], [2.13, 6.15, 11.95], [4.26, 4.92, 13.64], [4.26, 7.38, 15.65], [2.13, 6.15, 17.35], [4.26, 4.92, 20.3], [2.13, 3.69, 22.0], [2.13, 6.15, 24.01], [4.26, 4.92, 25.7], [-0.02, 7.37, 27.4], [2.06, 6.18, 29.38], [4.12, 4.92, 31.27], [2.84, 4.92, 43.76], [0.71, 3.69, 43.76], [0.0, 4.92, 41.68], [2.13, 3.69, 41.68], [1.42, 4.92, 39.61], [3.55, 3.69, 39.61], [2.84, 4.92, 37.55], [0.71, 3.69, 37.55], [-0.03, 4.92, 35.52], [2.11, 3.69, 35.48], [1.46, 4.93, 33.45], [3.54, 3.69, 33.46], [2.84, 0.01, 43.76], [0.71, 6.15, 43.76], [0.0, 0.01, 41.68], [2.13, 6.15, 41.68], [1.42, 0.01, 39.61], [3.55, 6.15, 39.61], [2.84, 0.01, 37.55], [0.71, 6.16, 37.55], [-0.02, 0.01, 35.5], [2.11, 6.15, 35.49], [1.42, 0.01, 33.45], [3.56, 6.16, 33.47], [2.84, 2.46, 43.76], [0.71, 1.24, 43.76], [0.0, 2.46, 41.68], [2.13, 1.24, 41.68], [1.42, 2.46, 39.61], [3.55, 1.24, 39.61], [2.84, 2.46, 37.55], [0.71, 1.24, 37.56], [-0.02, 2.46, 35.49], [2.11, 1.24, 35.5], [1.41, 2.47, 33.44], [3.55, 1.23, 33.45]], "largest_force_eV_per_A": 0.019}, "notes_on_the_results": {"warnings": ["Spin–orbit coupling may close or invert GeSb₂Te₄'s gap, so its edges may be out by a few tenths of an eV.", "The Fermi level has reached r²SCAN's own conduction band, whose carriers hold it back, so the barriers are less sure. The edges are read just behind the relaxed atoms.", "The comparison with measurements had no search of the whole zone, and took every spin–orbit shift from r²SCAN, so it doesn't test how the edges of GeSb₂Te₄ are found here."], "why_null": "Values of electron_barrier_eV, hole_barrier_eV and interface_dipole_eV that aren't known to be sound are left out."}, "run_times": ["structure search with the learned potential PET-MAD and D3 (64 atoms): 75 s on 16 vCPUs (AMD EPYC).", "r²SCAN+rVV10 potentials and edges of a bulk crystal in our DFT code (7 atoms): 18 s on 16 vCPUs (Intel Xeon).", "HSE06 band edges of a bulk crystal in our DFT code (7 atoms): 31 s on 16 vCPUs (AMD EPYC).", "r²SCAN+rVV10 relaxation of a slab in our DFT code, 3 runs (28 to 64 atoms): 24 to 509 s each on 16 vCPUs (AMD EPYC).", "r²SCAN+rVV10 single point of a slab in our DFT code, 3 runs (28 to 64 atoms): 32 to 402 s each on 16 vCPUs (AMD EPYC).", "HSE06 band edges of GeSb₂Te₄, at listed points and over the zone, in our DFT code (7 atoms): 35 s on 16 vCPUs (Intel Xeon).", "HSE06 band edges of GeSb₂Te₄ over the zone, without and with spin–orbit coupling, each started from r²SCAN, in our DFT code (7 atoms): 131 s on 16 vCPUs (Intel Xeon)."]}